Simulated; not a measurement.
{"material": "amorphous Si₇₅Y₁₉Al₆ oxide", "family": "silicate, aluminate and oxynitride glasses", "design": {"Al": 6, "Mg": 0, "Sr": 0, "La": 0, "Y": 19, "Sc": 0, "Ta": 0, "Ti": 0, "nitrogen": 0}, "nominal_atomic_percent": {"Si": 26.09, "Y": 6.61, "Al": 2.09, "O": 65.22}, "method": "One small cell of this glass, which a learned potential quenched from the melt. r²SCAN in the DFT code relaxed the atoms without spin, in a cell whose volume the potential had set, and HSE06 was run on the result. A gap lies between a cell's highest filled and lowest empty levels at Γ, so tail and defect states count. The formation energy is from the elements' crystals and O₂ and N₂ molecules, with no correction. The quench is many orders of magnitude faster than any real melt's, and the glass has no hydrogen or pores, so a deposited film may be denser or lighter. This composition may crystallise or unmix when it is really melted.", "check_against_measurements": "None of these values has been checked against measurements.", "atoms_in_the_cell": {"Al": 2, "O": 51, "Si": 21, "Y": 4}, "shows_crystalline_order": false, "formation_energy_ev_per_atom": -3.034, "r2scan_gap_ev": 4.409, "hse06_gap_ev": 5.553, "relaxation": {"converged": true, "steps": 7, "energy_change_ev": -0.108, "largest_force_left_ev_per_angstrom": 0.047}, "structure_from_the_learned_potential": {"cubic_cell_side_angstrom": 10.418, "positions_angstrom": {"Al": [[0.197, 6.746, 5.777], [3.667, 3.033, 4.262]], "O": [[8.351, 9.418, 5.474], [9.997, 10.308, 8.389], [5.132, 7.2, 3.466], [0.802, 1.355, 2.386], [5.119, 4.112, 7.249], [9.358, 4.728, 9.134], [7.56, 0.407, 7.583], [1.109, 4.019, 2.79], [3.839, 1.323, 0.35], [1.943, 3.163, 0.596], [3.401, 8.998, 5.905], [4.26, 8.828, 10.04], [6.15, 5.43, 5.272], [1.918, 0.233, 7.208], [5.317, 2.601, 4.813], [1.234, 5.748, 4.773], [3.528, 1.005, 5.149], [1.482, 1.062, 9.602], [9.744, 9.747, 3.127], [9.518, 1.829, 6.628], [4.886, 0.121, 2.466], [7.105, 5.634, 2.674], [7.682, 3.662, 6.37], [3.55, 7.285, 8.15], [7.536, 3.951, 0.358], [6.454, 8.509, 7.314], [5.824, 2.69, 9.335], [3.819, 6.48, 5.736], [9.779, 7.51, 4.5], [4.92, 1.503, 7.243], [1.282, 10.36, 4.653], [9.837, 3.159, 0.927], [5.934, 2.432, 1.586], [8.797, 2.133, 9.176], [1.427, 7.575, 6.673], [8.335, 7.234, 9.342], [10.009, 3.806, 5.032], [6.044, 10.418, 5.449], [8.143, 2.318, 4.215], [1.978, 9.373, 2.31], [3.579, 2.531, 2.605], [3.262, 2.914, 8.754], [2.813, 6.856, 0.402], [6.065, 7.662, 1.144], [1.686, 8.861, 9.256], [2.197, 3.303, 5.071], [4.878, 4.585, 0.536], [9.497, 6.227, 7.007], [7.059, 5.658, 7.916], [7.579, 8.251, 3.233], [4.182, 4.78, 3.673]], "Si": [[1.172, 10.244, 8.587], [6.634, 7.15, 2.56], [7.107, 9.695, 6.478], [8.855, 2.825, 5.545], [0.875, 10.247, 3.065], [1.031, 4.217, 4.483], [8.878, 8.74, 4.087], [2.456, 10.312, 5.731], [2.65, 2.068, 9.984], [8.913, 3.483, 10.05], [8.965, 1.069, 7.956], [4.546, 1.51, 1.812], [3.008, 7.571, 6.608], [8.692, 6.035, 8.357], [6.01, 3.494, 0.287], [4.78, 6.025, 4.563], [2.992, 7.927, 9.572], [5.066, 1.219, 5.671], [0.745, 2.802, 1.73], [4.763, 2.812, 8.143], [6.524, 4.719, 6.709]], "Y": [[3.086, 4.957, 1.553], [4.013, 8.731, 1.833], [6.778, 3.68, 3.41], [6.223, 7.638, 9.241]]}}, "structure_relaxed_by_dft": {"cubic_cell_side_angstrom": 10.418, "positions_angstrom": {"Al": [[0.208, 6.752, 5.782], [3.629, 3.032, 4.272]], "O": [[8.361, 9.406, 5.443], [10.002, 10.301, 8.388], [5.144, 7.177, 3.472], [0.8, 1.361, 2.394], [5.107, 4.113, 7.245], [9.363, 4.712, 9.134], [7.581, 0.384, 7.567], [1.086, 4.027, 2.799], [3.829, 1.368, 0.35], [1.921, 3.188, 0.593], [3.399, 9.015, 5.892], [4.26, 8.876, 10.09], [6.143, 5.413, 5.269], [1.921, 0.247, 7.209], [5.299, 2.592, 4.793], [1.276, 5.75, 4.791], [3.519, 1.008, 5.133], [1.488, 1.069, 9.604], [9.757, 9.714, 3.094], [9.543, 1.847, 6.658], [4.89, 0.168, 2.476], [7.112, 5.575, 2.69], [7.654, 3.635, 6.338], [3.588, 7.354, 8.168], [7.514, 3.955, 0.34], [6.453, 8.498, 7.264], [5.822, 2.672, 9.322], [3.825, 6.5, 5.754], [9.791, 7.49, 4.486], [4.912, 1.506, 7.23], [1.253, 10.348, 4.664], [9.812, 3.147, 0.942], [5.911, 2.448, 1.59], [8.776, 2.118, 9.189], [1.44, 7.587, 6.683], [8.328, 7.213, 9.347], [9.981, 3.87, 5.059], [6.052, 0.012, 5.44], [8.206, 2.262, 4.227], [2.028, 9.406, 2.33], [3.545, 2.56, 2.603], [3.249, 2.923, 8.74], [2.821, 6.88, 0.401], [6.053, 7.589, 1.138], [1.697, 8.877, 9.257], [2.153, 3.268, 5.08], [4.85, 4.574, 0.494], [9.511, 6.209, 7.009], [7.074, 5.634, 7.918], [7.595, 8.209, 3.203], [4.128, 4.792, 3.7]], "Si": [[1.179, 10.251, 8.585], [6.647, 7.09, 2.545], [7.124, 9.684, 6.445], [8.874, 2.82, 5.563], [0.878, 10.24, 3.064], [1.022, 4.232, 4.499], [8.889, 8.707, 4.06], [2.443, 10.321, 5.723], [2.631, 2.099, 9.983], [8.903, 3.478, 10.053], [8.976, 1.065, 7.965], [4.512, 1.535, 1.816], [3.018, 7.6, 6.627], [8.707, 6.023, 8.357], [5.989, 3.479, 0.279], [4.773, 6.023, 4.58], [3.013, 7.973, 9.595], [5.057, 1.21, 5.654], [0.736, 2.809, 1.747], [4.75, 2.813, 8.133], [6.521, 4.712, 6.709]], "Y": [[3.088, 5.003, 1.539], [4.059, 8.744, 1.869], [6.827, 3.614, 3.423], [6.248, 7.666, 9.225]]}}, "run_times": ["a learned potential's quench at 7 K/ps in LAMMPS, 4 melts to a run, 4 runs (400 to 402 atoms): 3,892 to 8,270 s each on 4 vCPUs (AMD EPYC).", "a learned potential's quench of 6 small cells in LAMMPS (78 atoms): 464 s on 4 vCPUs (AMD EPYC).", "r²SCAN relaxation, 6 runs (78 to 83 atoms): 27 to 90 s each on 16 vCPUs (AMD EPYC).", "r²SCAN single point, 6 runs (78 to 83 atoms): 6 to 12 s each on 16 vCPUs (AMD EPYC).", "HSE06 single point, 6 runs (78 to 83 atoms): 15 to 22 s each on 16 vCPUs (AMD EPYC, Intel Xeon)."]}